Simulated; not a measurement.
{"formula": "Rh2Cm2O7", "space_group": "Fd-3m", "property": "magnetic ground state among collinear orders", "method": {"name": "r²SCAN", "program": "dft", "known_error": "On compounds of Ce, Yb and the actinides in our tests, it told rightly whether a magnet has a net moment or is an antiferromagnet in 29 of 41, and gave moments to 30 of 43 that have no magnetic order."}, "notes": ["The moments are spins alone, and a site's is that within a sphere whose radius is about 0.4 of its atom's shortest bond. That holds only a third to three quarters of a 4d or 5d ion's spin.", "A label such as O2 counts that element's sites, in the structure's order.", "The values with spin–orbit coupling rest on a further run, with no atom moved and the spins started along c. All the others leave it out.", "The polarisation is averaged over about 0.1 eV.", "Nearly all the compounds of Cm from which the hull is built are copies of like elements' compounds, so a missing competing phase is likelier than usual.", "The fillings of the 5f orbitals in these states weren't compared, so some of the difference between them may not be a coupling of the spins.", "Without a U, r²SCAN can turn an insulating oxide or halide with moments into a metal.", "The magnetic orders were compared without spin–orbit coupling, which is strong on Rh, and can change which is lowest.", "r²SCAN can give a metal moments that are too large, or that the real one lacks, and can choose the wrong order."], "caution": "Some of these results are doubtful; see the notes after them.", "structure": {"origin_choice": 2, "cell": {"a": 10.291}, "sites": [["Rh", "16c", 0, 0, 0], ["Cm", "16d", 0.5, 0.5, 0.5], ["O", "8b", 0.375, 0.375, 0.375], ["O", "48f", 0.3326, 0.125, 0.125]], "relaxed_in": "r²SCAN", "starting_structure": "a guess, made by putting other elements into another crystal's structure, with its cell estimated from like compounds, by learned potentials and a fit to DFT's volumes"}, "values": {"magnetic_order": "ferrimagnetic", "kind_of_order_is_decided_in_this_method": false, "net_moment_μB_per_formula_unit": 12.0, "magnetisation_T": 1.03, "site_moments_μB": {"Rh": -0.47, "Cm": 6.2, "O2": -0.1}, "spin_polarisation_at_fermi_level_percent": 100, "whole_band_gap_of_the_insulating_spin_eV": 1.83, "with_spin_orbit": {"sizes_of_spin_moments_μB": {"Rh": 0.44, "Cm": 5.98}, "net_spin_moment_μB_per_formula_unit": 11.7}, "without_it_on_the_same_k_points": {"sizes_of_spin_moments_μB": {"Rh": 0.47, "Cm": 6.2}, "net_spin_moment_μB_per_formula_unit": 12.0}, "list_of_orders": [{"order": "the ground state's order (spins opposed in none of the Rh–Rh pairs at 3.64 Å and all of the Cm–Rh pairs at 3.64 Å)", "energy_meV_per_magnetic_atom": -29}, {"order": "spins opposed in none of the Rh–Rh pairs at 3.64 Å and 3/4 of the Cm–Rh pairs at 3.64 Å", "energy_meV_per_magnetic_atom": -27}, {"order": "spins opposed in none of the Rh–Rh pairs at 3.64 Å and half of the Cm–Rh pairs at 3.64 Å", "energy_meV_per_magnetic_atom": -21}, {"order": "spins opposed in all of the Rh–Rh pairs at 3.64 Å and 2/3 of the Cm–Rh pairs at 3.64 Å (0.5 μB on only half of the Rh)", "energy_meV_per_magnetic_atom": -7.5}, {"order": "parallel spins", "energy_meV_per_magnetic_atom": 0}]}, "ground_state": {"method": "r²SCAN", "program": "dft", "energy_above_hull_meV_per_atom": 0}, "notes_on_the_results": {"notes": ["By their coarse meshes of k-points, the list's energies can be several meV off.", "The magnetic order is undecided, since the lowest states are too close to rank with confidence. One of them has a net moment of 5.0 μB per formula unit, and the values are for another. Spins are opposed in all of the Cm–Rh pairs at 3.64 Å and in none of the Rh–Rh pairs at 3.64 Å.", "This is the lowest state found from 23 collinear starts. The list's distances and energies, per Rh or Cm atom, are from rougher runs with fewer k-points, on the structure relaxed from parallel spins. With the two compared states relaxed and with the full k-points, this state lies 29 meV per Rh or Cm atom below parallel spins. The list leaves out further states, from −15.9 up.", "It is a half-metal, with its gap in the minority spin."]}}